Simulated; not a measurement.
{"material": "amorphous Ge₁₉Te₈₁", "family": "chalcogenide glasses", "design": {"Ge": 19, "As": 0, "Sb": 0, "Si": 0, "Ga": 0, "chalcogens": {"Te": 100}}, "nominal_atomic_percent": {"Ge": 19, "Te": 81.0}, "method": "One small cell of this glass, which a learned potential quenched from the melt. r²SCAN-D3 in the DFT code relaxed the atoms without spin, in a cell whose volume the potential had set, and HSE06 was run on the result. A gap lies between a cell's highest filled and lowest empty levels at Γ. The gap without tail states leaves about four orbitals per hundred atoms out of each band. The formation energy is from the elements' crystals, with no correction. The quench is many orders of magnitude faster than any real melt's, and the glass has no hydrogen or pores, so a deposited film may be denser or lighter. This composition may crystallise or unmix when it is really melted. In tests r²SCAN-D3 lowered the potential's resting cells by 20 to 75 meV/atom, so the potential's structures are approximate.", "check_against_measurements": "None of these values has been checked against measurements.", "atoms_in_the_cell": {"Ge": 15, "Te": 64}, "shows_crystalline_order": false, "formation_energy_ev_per_atom": 0.074, "r2scan_gap_ev": 0.581, "r2scan_gap_without_tail_states_ev": 0.885, "hse06_gap_ev": 0.831, "hse06_gap_without_tail_states_ev": 1.182, "relaxation": {"converged": true, "steps": 17, "energy_change_ev": -3.358, "largest_force_left_ev_per_angstrom": 0.055}, "structure_from_the_learned_potential": {"cubic_cell_side_angstrom": 14.163, "positions_angstrom": {"Ge": [[10.004, 6.94, 11.693], [5.52, 0.732, 5.474], [9.616, 10.836, 12.312], [1.645, 8.587, 1.794], [3.843, 9.583, 13.004], [10.0, 5.51, 1.385], [14.155, 0.332, 9.952], [6.563, 12.867, 12.188], [6.155, 4.023, 1.544], [2.277, 2.356, 7.741], [4.311, 6.778, 4.062], [11.641, 8.581, 3.116], [4.278, 7.018, 10.777], [11.657, 9.768, 9.165], [7.256, 9.134, 10.252]], "Te": [[7.562, 2.046, 2.545], [6.491, 6.071, 9.669], [2.622, 2.529, 0.237], [4.067, 10.501, 6.093], [10.949, 4.501, 3.616], [6.034, 11.183, 4.282], [7.507, 6.274, 1.608], [11.293, 14.134, 4.562], [13.736, 11.992, 2.608], [2.186, 12.949, 2.838], [0.011, 9.463, 3.828], [5.164, 0.688, 2.875], [9.629, 8.028, 9.12], [9.938, 4.54, 7.691], [1.001, 11.21, 7.84], [11.081, 11.745, 7.52], [10.687, 6.931, 4.927], [1.413, 1.031, 4.254], [13.865, 8.759, 8.171], [8.182, 11.822, 10.266], [1.745, 2.234, 10.294], [2.036, 0.028, 13.222], [11.179, 1.389, 2.167], [4.399, 7.0, 13.361], [6.396, 2.926, 6.607], [4.972, 12.905, 8.724], [9.71, 12.408, 0.251], [0.58, 5.429, 4.199], [4.209, 8.804, 2.4], [8.1, 4.979, 11.712], [12.17, 0.604, 11.632], [5.433, 8.389, 7.359], [9.016, 0.646, 8.356], [8.121, 8.724, 12.861], [13.035, 3.784, 13.737], [4.03, 4.246, 7.306], [13.165, 0.405, 7.548], [2.209, 7.132, 5.643], [4.059, 4.38, 3.067], [13.561, 13.516, 13.766], [12.064, 10.258, 11.688], [3.173, 0.007, 6.678], [0.491, 6.712, 11.698], [13.851, 2.319, 2.058], [7.365, 13.034, 5.887], [1.154, 12.182, 10.423], [4.981, 0.367, 10.919], [2.187, 5.932, 9.659], [5.452, 11.377, 14.075], [0.971, 6.087, 1.503], [12.6, 4.974, 10.838], [9.509, 1.765, 5.84], [10.496, 2.638, 9.708], [10.085, 10.669, 3.407], [10.248, 3.537, 13.782], [1.343, 9.94, 13.735], [9.539, 9.935, 6.052], [4.079, 9.643, 10.374], [14.068, 2.928, 6.686], [12.401, 5.85, 8.109], [8.313, 0.319, 13.289], [6.609, 7.017, 5.273], [5.153, 3.206, 13.375], [11.457, 7.59, 0.695]]}}, "structure_relaxed_by_dft": {"cubic_cell_side_angstrom": 14.163, "positions_angstrom": {"Ge": [[10.005, 6.948, 11.71], [5.322, 0.948, 5.587], [9.813, 10.754, 12.15], [1.48, 8.589, 1.247], [4.073, 9.747, 12.917], [9.598, 5.434, 1.486], [0.161, 0.018, 9.771], [6.966, 13.043, 12.667], [5.761, 4.176, 1.696], [2.282, 2.281, 7.768], [4.076, 6.866, 3.97], [11.244, 8.566, 2.969], [4.404, 7.136, 10.765], [11.702, 9.383, 9.118], [7.498, 9.058, 9.802]], "Te": [[7.152, 2.102, 2.438], [6.528, 6.327, 9.444], [2.143, 2.73, 0.057], [3.903, 10.728, 5.869], [10.83, 4.579, 3.639], [5.78, 11.523, 4.05], [7.173, 6.38, 1.742], [11.093, 0.234, 4.686], [13.641, 12.114, 2.611], [2.177, 12.382, 3.033], [13.929, 9.171, 3.309], [4.574, 1.132, 3.052], [9.857, 7.566, 8.973], [10.935, 4.276, 7.359], [0.852, 11.141, 7.776], [10.855, 11.557, 7.898], [10.436, 7.035, 4.922], [1.463, 0.748, 4.247], [13.946, 8.514, 8.072], [8.213, 12.194, 10.48], [1.65, 2.099, 10.28], [1.961, 14.052, 13.483], [11.349, 1.407, 2.258], [4.539, 7.193, 13.353], [6.22, 2.915, 7.039], [5.544, 13.179, 9.372], [10.524, 11.801, 0.314], [0.295, 6.221, 3.891], [3.85, 8.9, 2.286], [8.15, 4.951, 11.481], [12.138, 14.03, 11.168], [5.323, 8.649, 7.161], [9.327, 0.891, 8.592], [8.075, 8.781, 12.5], [12.341, 3.406, 13.794], [3.836, 4.36, 7.402], [13.611, 0.018, 7.232], [2.153, 7.161, 5.725], [3.757, 4.355, 3.343], [13.486, 13.41, 13.765], [12.217, 9.836, 11.615], [3.238, 14.119, 6.843], [0.62, 6.856, 11.99], [14.141, 2.28, 2.296], [7.22, 13.323, 5.563], [1.688, 12.118, 10.21], [5.61, 0.78, 11.473], [2.461, 5.514, 10.111], [5.573, 11.445, 0.049], [0.811, 6.115, 0.634], [12.775, 4.871, 11.19], [9.268, 1.998, 6.099], [11.511, 2.45, 9.532], [9.996, 10.808, 3.469], [9.597, 3.591, 13.768], [1.504, 10.279, 13.433], [9.227, 10.214, 6.132], [4.35, 9.743, 10.301], [0.088, 2.67, 6.422], [13.208, 5.627, 8.384], [8.635, 13.872, 0.413], [6.442, 7.341, 4.959], [4.74, 3.654, 13.444], [10.976, 7.481, 0.598]]}}, "run_times": ["a learned potential's quench at 0.5 K/ps in LAMMPS, 4 melts to a run, 4 runs (400 atoms): 6,352 to 6,615 s each on 4 vCPUs (AMD EPYC).", "a learned potential's quench of 6 small cells in LAMMPS (79 atoms): 162 s on 4 vCPUs (AMD EPYC).", "r²SCAN-D3 relaxation, 6 runs (79 atoms): 413 to 741 s each on 16 vCPUs (Intel Xeon).", "r²SCAN-D3 single point, 6 runs (79 atoms): 15 to 34 s each on 16 vCPUs (Intel Xeon).", "HSE06 single point, 6 runs (79 atoms): 38 to 116 s each on 16 vCPUs (AMD EPYC, Intel Xeon)."]}